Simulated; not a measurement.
{"material": "P2₁/c Co₂Al₉(001) on Ibam SiS₂(010)", "family": "metals on semiconductors and insulators", "design": {"substrate": "SiS2", "film": "Co2Al9", "fit": 1}, "method": "One abrupt interface between two stoichiometric slabs in vacuum, at 0 K, with the film strained to the substrate. Indices are on the axes of each space group's standard setting. Each crystal was relaxed beforehand in r²SCAN+rVV10 in VASP. The learned potential PET-MAD ranked its faces and endings, and with D3 chose the arrangement, and but for magnetic metals and some other magnets set the film's thinning and inner displacements and each slab's far face, which DFT holds as they are. r²SCAN+rVV10 in our DFT code (PAW, 480 eV, dipole correction) relaxed up to 6 Å on each side of the interface, and the same atoms of each slab alone, for up to three pairs of endings. The values are those of the pair with the highest work of separation less the cost of its two cuts, which is the potential's less what the bare slabs gain in DFT. Band edges are those of the unstrained bulk crystals in HSE06, plus any spin–orbit shift from r²SCAN in VASP, lined up by the atoms' potentials in each slab's middle, and followed to the interface along any field there.", "check_against_measurements": {"summary": "The barriers were compared with published measurements on 249 pairs, whatever face was measured and with a pair's two barriers related by its measured gap, and were 0.45 eV off for electrons and 0.53 for holes (root mean square), with the largest misses on wide gaps. Their differences between two substrates under one metal beat predicting none, though for electrons only narrowly without the gaps of over 5 eV, but those between two metals on one substrate didn't: they were 0.44 eV off against 0.38, though 70% of those measured at 0.2 eV or more had the right sign. The works were compared with those of 62 pairs, mostly from liquid drops on ceramics or glass and then raised by 28% (the median by which the solid metals' calculated surface energies exceed their liquids' measured surface tensions), and were 0.76 J/m² too high on average, most of all on nitrides, SiC and diamond, and their differences were worse than predicting none (1.04 against 0.54 J/m²). The dipole is unchecked. Where two metals' barriers were calculated to differ by 0.65 eV or more, the measured difference was typically a third of that, so a ranking of metals is the calculation's, and may not hold in real contacts. The 25 electron barriers that were calculated at 0.6 eV or less, with 1.5 eV or more for holes, were 0.5 eV too low on average. About a fifth of the library was added after this comparison: most of its magnets, ordered alloys and semimetals, every crystal of over 24 atoms, and those with Pr, Nd or a noble gas. Eleven electron barriers with those metals, seven of them Cr's, were then 0.77 eV off, or 0.43 without Cr on BN, which was 2.2 eV too low. Three more were stopped unfinished.", "properties": {"electron barrier": {"bar": "missed, with an error in a change of substrate of 0.63 eV, against a bar of 0.40 and 1.31 for predicting no change", "least_change_taken_as_resolved": "0.65 eV"}, "hole barrier": {"bar": "missed, with an error in a change of substrate of 0.80 eV, against a bar of 0.40 and 1.71 for predicting no change", "least_change_taken_as_resolved": "0.8 eV"}}, "failed": {"a barrier's change between two metals on one substrate": "an error of 0.44 eV, against a bar of 0.40 and 0.38 for predicting no change", "work of separation": "an error in a change of 1.04 J/m², against a bar of 0.45 and 0.54 for predicting no change"}}, "known_limit": "Against measurements of liquid metals on crystals with a gap, this method's works of separation did worse than predicting no change. They are those of ideal, clean faces, and can be many times the measured ones, above all on diamond, SiC and nitrides. Our DFT code often warns that a k-mesh, which is shifted off Γ, lacks the crystal's symmetry. For 107 bulk crystals with that warning, the HSE06 gaps were within 0.1 eV of VASP's. Its effect on the slabs is untested.", "warnings": ["Nothing tests how far the two crystals would react in time, or whether this interface could be grown. Other faces, endings or oxygen contents can give very different values."], "substrate": {"formula": "SiS2", "space_group": "Ibam", "lattice_lengths_A": [5.58, 9.494, 5.525], "face": "(010)", "cells_in_the_ending": 1, "outer_planes_before_relaxing": "S₂, Si₂ at 1.1 Å, S₂ at 2.3 Å", "on_the_relaxed_bare_face": "each element's outermost atom lies at a depth of 0.0 Å for S and 1.2 Å for Si", "hse06_gap_eV": 3.88, "r2scan_rvv10_gap_without_spin_orbit_coupling_eV": 3.13, "spin_orbit_coupling_included": false, "bare_ionisation_energy_eV": 6.88, "bare_electron_affinity_eV": 3.01}, "film": {"formula": "Co2Al9", "space_group": "P2_1/c", "lattice_lengths_A": [6.127, 6.216, 8.448], "face": "(001)", "cells_in_the_ending": 1, "outer_planes_before_relaxing": "Co, Al₂ at 0.5 Å, Al₂ at 0.9 Å, Co at 1.4 Å", "on_the_relaxed_bare_face": "each element's outermost atom lies at a depth of 0.0 Å for Co and 0.1 Å for Al", "note": "The lattice lengths are the unstrained crystal's, and the bare levels the strained film's.", "bare_work_function_eV": 4.42}, "fit": "4 cells of Co₂Al₉(001) on 5 of SiS₂(010), with [100] along [10-2], in 154.1 Å² and 252 atoms; the film is strained by +1.2% and +0.0% in the plane and −0.1% along its normal", "values": {"electron_barrier_eV": 0.77, "hole_barrier_eV": 3.1, "work_of_separation_J_per_m2": 0.47, "shortest_distance_across_A": 2.16, "interface_dipole_eV": 0.63}, "standard_errors": {}, "definitions": {"electron_barrier_eV": "The substrate's conduction edge less the Fermi level.", "hole_barrier_eV": "The Fermi level less the substrate's valence edge.", "work_of_separation_J_per_m2": "The energy to part the interface into two relaxed slabs, with the film still strained.", "shortest_distance_across_A": "The shortest distance between an atom of the substrate and one of the film.", "interface_dipole_eV": "How far joining raises the film's levels against the substrate's, from where a common vacuum level puts them."}, "search": ["the learned potential PET-MAD, with D3's dispersion, relaxed 32 placings of 2 pairs of endings, and has a work of separation of 0.53 J/m² for this one", "SiS₂ ends, before relaxing and in one cell of its face, in S₂, Si₂ at 1.1 Å, S₂ at 2.3 Å", "Co₂Al₉ ends, before relaxing and in one cell of its face, in Co, Al₂ at 0.5 Å, Al₂ at 0.9 Å, Co at 1.4 Å"], "other_endings": ["in the same DFT with Co₂Al₉ ending in Al, Al₃ at 0.4 Å, Al at 0.7 Å, Co at 1.8 Å, which ranks 0.26 J/m² behind: electron barrier 0.65 eV, hole barrier 3.22 eV, dipole +0.47 eV and work of separation 0.23 J/m², with a bare work function of 4.13 eV for Co₂Al₉ and Al–S nearest across (its joined cell's furthest atom, of Al, moved 0.44 Å)"], "bonding": "shortest distance across 2.16 Å (Co–S, the film's atom first); contacts within 1.17 times their covalent radii and 0.7 Å of both atoms' shortest: Co–S 1.9 per nm² at 2.16–2.18 Å, Al–S 0.6 per nm² at 2.54 Å", "structure": {"cell_A": [[-11.049, 5.58, 0.0], [-5.525, -11.159, 0.0], [0.0, 0.0, 43.2]], "symbols": "S S Si Si S S S S Si Si S S S S Si Si S S S S Si Si S S S S Si Si S S S S Si Si S S S S Si Si S S S S Si Si S S S S Si Si S S S S Si Si S S S S Si Si S S S S Si Si S S S S Si Si S S S S Si Si S S S S Si Si S S S S Si Si S S S S Si Si S S S S Si Si S S S S Si Si S S S S Si Si S S Al Al Al Al Al Co Al Al Al Al Co Al Al Al Al Al Co Al Al Al Al Co Al Al Al Al Al Co Al Al Al Al Co Al Al Al Al Al Co Al Al Al Al Co Al Al Al Al Al Co Al Al Al Al Co Al Al Al Al Al Co Al Al Al Al Co Al Al Al Al Al Co Al Al Al Al Co Al Al Al Al Al Co Al Al Al Al Co Al Al Al Al Al Co Al Al Al Al Co Al Al Al Al Al Co Al Al Al Al Co Al Al Al Al Al Co Al Al Al Al Co Al Al Al Al Al Co Al Al Al Al Co", "substrate_atoms": 120, "positions_from_the_learned_potential_A": [[-11.05, -1.64, 6.51], [-8.29, -3.93, 6.5], [-6.91, -2.79, 7.66], [-9.67, -2.79, 7.66], [-11.05, -3.95, 8.79], [-8.29, -1.63, 8.8], [-8.29, -4.41, 11.37], [-11.05, -1.17, 11.37], [-9.67, -0.0, 12.5], [-6.91, -0.0, 12.5], [-8.29, -1.17, 13.62], [-11.05, -4.41, 13.62], [-11.05, -1.62, 16.12], [-8.29, -3.96, 16.12], [-6.91, -2.79, 17.24], [-9.67, -2.79, 17.24], [-11.05, -3.96, 18.37], [-8.29, -1.62, 18.37], [-8.27, -4.45, 20.74], [-11.03, -0.94, 20.8], [-9.68, -5.5, 21.94], [-6.9, -5.55, 21.95], [-8.49, -1.41, 23.17], [-5.52, -4.39, 23.08], [-11.05, 3.94, 6.51], [-8.29, 1.65, 6.5], [-6.91, 2.79, 7.66], [-9.67, 2.79, 7.66], [-11.05, 1.63, 8.79], [-8.29, 3.95, 8.8], [-8.29, 1.17, 11.37], [-11.05, 4.41, 11.37], [-15.19, -5.58, 12.5], [-12.43, -5.58, 12.5], [-13.81, -6.75, 13.62], [-11.05, 1.17, 13.62], [-11.05, 3.96, 16.12], [-8.29, 1.62, 16.12], [-6.91, 2.79, 17.24], [-9.67, 2.79, 17.24], [-11.05, 1.62, 18.37], [-8.29, 3.96, 18.37], [-8.06, 1.12, 21.15], [-11.03, 4.44, 20.67], [-9.66, 0.06, 22.08], [-6.9, -0.36, 22.17], [-13.84, -6.77, 22.99], [-5.46, 0.29, 23.67], [-5.53, -1.64, 6.51], [-2.76, -3.93, 6.5], [-1.38, -2.79, 7.66], [-4.15, -2.79, 7.66], [-5.53, -3.95, 8.79], [-2.77, -1.63, 8.8], [-2.76, -4.41, 11.37], [-5.52, -1.17, 11.37], [-4.14, -0.0, 12.5], [-1.38, -0.0, 12.5], [-2.76, -1.17, 13.62], [-5.52, -4.41, 13.62], [-5.52, -1.62, 16.12], [-2.76, -3.96, 16.12], [-12.43, 2.79, 17.24], [-4.14, -2.79, 17.24], [-5.52, -3.96, 18.37], [-2.76, -1.62, 18.37], [-2.8, -4.37, 20.79], [-5.57, -1.39, 20.86], [-4.14, -5.56, 21.94], [-12.44, 0.13, 21.97], [-2.54, -1.51, 23.06], [-11.05, 1.33, 23.18], [-11.05, -7.22, 6.51], [-8.29, -9.51, 6.5], [-6.91, -8.37, 7.66], [-9.67, -8.37, 7.66], [-5.53, 1.63, 8.79], [-8.29, -7.21, 8.8], [-2.76, 1.17, 11.37], [-11.05, -6.75, 11.37], [-9.67, -5.58, 12.5], [-6.91, -5.58, 12.5], [-8.29, -6.75, 13.62], [-5.52, 1.17, 13.62], [-11.05, -7.2, 16.12], [-8.29, -9.54, 16.12], [-6.91, -8.37, 17.24], [-9.67, -8.37, 17.24], [-5.52, 1.62, 18.37], [-8.29, -7.2, 18.37], [-2.96, 1.01, 21.02], [-11.04, -6.75, 20.83], [-4.12, -0.44, 22.1], [-1.42, -0.15, 21.89], [-8.32, -6.64, 23.18], [-5.54, -10.0, 22.96], [-5.53, -7.22, 6.51], [-13.81, -3.93, 6.5], [-12.43, -2.79, 7.66], [-4.15, -8.37, 7.66], [-5.53, -9.53, 8.79], [-13.81, -1.63, 8.8], [-13.81, -4.41, 11.37], [-5.52, -6.75, 11.37], [-4.14, -5.58, 12.5], [-12.43, -0.0, 12.5], [-13.81, -1.17, 13.62], [-5.52, -9.99, 13.62], [-5.52, -7.2, 16.12], [-13.81, -3.96, 16.12], [-12.43, -2.79, 17.24], [-15.19, -2.79, 17.24], [-5.52, -9.54, 18.37], [-13.81, -1.62, 18.37], [-13.79, -4.37, 20.75], [-5.52, -6.76, 20.85], [-15.18, -5.57, 21.8], [-12.41, -5.54, 21.89], [-13.77, -1.09, 23.11], [-11.1, -4.34, 23.05], [-0.98, -1.96, 36.7], [-2.72, 0.39, 36.59], [-9.72, -8.57, 36.63], [-5.91, -9.07, 36.54], [-7.62, -6.92, 36.17], [-0.7, 0.03, 35.33], [-4.74, 0.97, 34.58], [-2.51, -1.47, 34.55], [-7.68, -9.28, 34.38], [-9.93, -6.94, 34.38], [-7.58, -6.93, 33.75], [-0.63, 0.05, 32.8], [-3.39, 0.09, 32.39], [-6.1, 0.1, 32.39], [-6.05, -8.27, 32.33], [-8.8, -8.21, 32.05], [-1.82, -1.24, 31.01], [-4.99, 1.52, 30.46], [-7.32, -10.05, 30.48], [-6.95, -6.72, 30.14], [-10.07, -6.3, 30.15], [-8.75, -8.24, 29.56], [-1.7, -1.21, 28.56], [-3.44, 0.94, 28.21], [-10.79, -8.0, 28.32], [-6.64, -8.77, 28.26], [-8.41, -6.56, 27.79], [-1.44, 0.44, 26.79], [-6.24, 1.11, 26.27], [-3.31, -0.83, 26.12], [-7.89, -8.8, 25.85], [-5.21, -9.91, 25.4], [-8.42, -6.61, 25.34], [-3.74, -7.54, 36.7], [-5.48, -5.19, 36.59], [-6.96, -2.99, 36.63], [-3.15, -3.49, 36.54], [-4.86, -1.34, 36.17], [-3.46, -5.55, 35.33], [-7.51, -4.61, 34.58], [-5.27, -7.05, 34.55], [-4.92, -3.7, 34.38], [-7.17, -1.36, 34.38], [-4.82, -1.35, 33.75], [-3.39, -5.52, 32.8], [-6.15, -5.49, 32.39], [-8.86, -5.48, 32.39], [-3.29, -2.69, 32.33], [-6.03, -2.63, 32.05], [-4.59, -6.82, 31.01], [-7.73, -4.04, 30.5], [-4.46, -4.49, 30.44], [-4.12, -1.15, 30.12], [-7.29, -0.71, 30.08], [-5.94, -2.67, 29.58], [-4.69, -6.83, 28.61], [-6.2, -4.62, 28.22], [-7.93, -2.57, 28.27], [-3.84, -3.16, 28.21], [-5.58, -0.99, 27.85], [-4.24, -5.18, 26.81], [-8.83, -4.43, 26.09], [-6.21, -6.25, 26.05], [-5.18, -3.21, 25.8], [-2.37, -4.21, 25.79], [-5.57, -0.93, 25.48], [-6.5, 0.83, 36.7], [-8.25, 3.18, 36.59], [-15.25, -5.78, 36.63], [-11.44, -6.28, 36.54], [-13.15, -4.13, 36.17], [-6.23, 2.82, 35.33], [-10.27, 3.76, 34.58], [-8.03, 1.32, 34.55], [-13.2, -6.49, 34.38], [-15.45, -4.15, 34.38], [-13.11, -4.14, 33.75], [-6.16, 2.84, 32.8], [-8.91, 2.88, 32.39], [-11.62, 2.89, 32.39], [-11.58, -5.48, 32.33], [-14.32, -5.42, 32.05], [-7.35, 1.55, 31.01], [-10.55, 4.45, 30.45], [-12.73, -7.21, 30.37], [-12.33, -4.08, 30.16], [-4.71, -9.18, 30.17], [-14.24, -5.41, 29.61], [-7.42, 1.57, 28.63], [-9.04, 3.71, 28.28], [-15.78, -5.13, 27.8], [-12.53, -5.65, 27.79], [-13.87, -3.28, 28.26], [-7.03, 3.21, 26.78], [-11.45, 3.94, 26.1], [-8.99, 2.04, 26.11], [-13.84, -6.35, 25.56], [-10.64, -7.06, 25.78], [-14.05, -4.11, 26.14], [-9.27, -4.75, 36.7], [-11.01, -2.4, 36.59], [-12.48, -0.2, 36.63], [-8.68, -0.7, 36.54], [-10.39, 1.45, 36.17], [-8.99, -2.76, 35.33], [-13.03, -1.82, 34.58], [-10.79, -4.26, 34.55], [-10.44, -0.91, 34.38], [-12.69, 1.43, 34.38], [-10.34, 1.44, 33.75], [-8.92, -2.74, 32.8], [-11.67, -2.7, 32.39], [-14.39, -2.69, 32.39], [-8.82, 0.1, 32.33], [-11.56, 0.16, 32.05], [-10.11, -4.03, 31.01], [-13.26, -1.3, 30.46], [-9.93, -1.66, 30.5], [-9.72, 1.7, 30.16], [-1.8, -3.51, 30.06], [-11.45, 0.13, 29.59], [-10.12, -4.18, 28.52], [-11.54, -1.87, 28.38], [-13.42, 0.12, 28.22], [-9.34, -0.31, 28.23], [-11.18, 1.8, 27.8], [-9.74, -2.37, 26.8], [-14.63, -1.83, 26.07], [-11.81, -3.43, 26.19], [-10.79, -0.48, 25.96], [-7.82, -1.51, 25.69], [-11.18, 1.67, 25.32]], "relaxed_positions_A": [[-11.05, -1.64, 6.51], [-8.29, -3.93, 6.5], [-6.91, -2.79, 7.66], [-9.67, -2.79, 7.66], [-11.05, -3.95, 8.79], [-8.29, -1.63, 8.8], [-8.29, -4.41, 11.37], [-11.05, -1.17, 11.37], [-9.67, 0.0, 12.5], [-6.91, 0.0, 12.5], [-8.29, -1.17, 13.62], [-11.05, -4.41, 13.62], [-11.05, -1.62, 16.12], [-8.29, -3.96, 16.12], [-6.91, -2.79, 17.24], [-9.67, -2.79, 17.24], [-11.05, -3.96, 18.37], [-8.29, -1.62, 18.37], [-8.28, -4.49, 20.72], [-11.02, -0.94, 20.76], [-9.67, -5.56, 21.93], [-6.89, -5.58, 21.93], [-8.46, -1.46, 23.07], [-5.52, -4.36, 23.01], [-11.05, 3.94, 6.51], [-8.29, 1.65, 6.5], [-6.91, 2.79, 7.66], [-9.67, 2.79, 7.66], [-11.05, 1.63, 8.79], [-8.29, 3.95, 8.8], [-8.29, 1.17, 11.37], [-11.05, 4.41, 11.37], [-15.19, -5.58, 12.5], [-12.43, -5.58, 12.5], [-13.81, -6.75, 13.62], [-11.05, 1.17, 13.62], [-11.05, 3.96, 16.12], [-8.29, 1.62, 16.12], [-6.91, 2.79, 17.24], [-9.67, 2.79, 17.24], [-11.05, 1.62, 18.37], [-8.29, 3.96, 18.37], [-8.06, 1.14, 21.13], [-11.03, 4.44, 20.67], [-9.64, 0.05, 22.05], [-6.88, -0.35, 22.15], [-13.83, -6.81, 22.93], [-5.47, 0.29, 23.69], [-5.53, -1.64, 6.51], [-2.76, -3.93, 6.5], [-1.38, -2.79, 7.66], [-4.15, -2.79, 7.66], [-5.53, -3.95, 8.79], [-2.77, -1.63, 8.8], [-2.76, -4.41, 11.37], [-5.52, -1.17, 11.37], [-4.14, 0.0, 12.5], [-1.38, 0.0, 12.5], [-2.76, -1.17, 13.62], [-5.52, -4.41, 13.62], [-5.52, -1.62, 16.12], [-2.76, -3.96, 16.12], [-12.43, 2.79, 17.24], [-4.14, -2.79, 17.24], [-5.52, -3.96, 18.37], [-2.76, -1.62, 18.37], [-2.79, -4.35, 20.77], [-5.53, -1.36, 20.84], [-4.13, -5.56, 21.91], [-12.42, 0.15, 21.94], [-2.55, -1.51, 23.02], [-11.03, 1.31, 23.16], [-11.05, -7.22, 6.51], [-8.29, -9.51, 6.5], [-6.91, -8.37, 7.66], [-9.67, -8.37, 7.66], [-5.53, 1.63, 8.79], [-8.29, -7.21, 8.8], [-2.76, 1.17, 11.37], [-11.05, -6.75, 11.37], [-9.67, -5.58, 12.5], [-6.91, -5.58, 12.5], [-8.29, -6.75, 13.62], [-5.52, 1.17, 13.62], [-11.05, -7.2, 16.12], [-8.29, -9.54, 16.12], [-6.91, -8.37, 17.24], [-9.67, -8.37, 17.24], [-5.52, 1.62, 18.37], [-8.29, -7.2, 18.37], [-2.95, 1.06, 21.03], [-11.03, -6.82, 20.84], [-4.12, -0.39, 22.11], [-1.41, -0.12, 21.89], [-8.29, -6.67, 23.18], [-5.53, -9.99, 22.93], [-5.53, -7.22, 6.51], [-13.81, -3.93, 6.5], [-12.43, -2.79, 7.66], [-4.15, -8.37, 7.66], [-5.53, -9.53, 8.79], [-13.81, -1.63, 8.8], [-13.81, -4.41, 11.37], [-5.52, -6.75, 11.37], [-4.14, -5.58, 12.5], [-12.43, 0.0, 12.5], [-13.81, -1.17, 13.62], [-5.52, -9.99, 13.62], [-5.52, -7.2, 16.12], [-13.81, -3.96, 16.12], [-12.43, -2.79, 17.24], [-15.19, -2.79, 17.24], [-5.52, -9.54, 18.37], [-13.81, -1.62, 18.37], [-13.77, -4.39, 20.74], [-5.5, -6.79, 20.84], [-15.17, -5.58, 21.8], [-12.4, -5.57, 21.87], [-13.76, -1.1, 23.05], [-11.08, -4.36, 23.01], [-0.99, -1.94, 36.76], [-2.73, 0.4, 36.66], [-9.73, -8.56, 36.69], [-5.92, -9.06, 36.61], [-7.63, -6.91, 36.24], [-0.71, 0.04, 35.4], [-4.75, 0.98, 34.64], [-2.51, -1.45, 34.62], [-7.69, -9.27, 34.44], [-9.94, -6.93, 34.44], [-7.59, -6.92, 33.82], [-0.64, 0.07, 32.86], [-3.39, 0.1, 32.46], [-6.11, 0.11, 32.46], [-6.06, -8.26, 32.39], [-8.8, -8.2, 32.12], [-1.83, -1.22, 31.07], [-5.0, 1.51, 30.49], [-7.33, -10.03, 30.54], [-6.95, -6.71, 30.19], [-10.08, -6.27, 30.21], [-8.77, -8.22, 29.6], [-1.73, -1.2, 28.59], [-3.43, 0.97, 28.26], [-10.84, -7.93, 28.41], [-6.68, -8.78, 28.3], [-8.4, -6.54, 27.81], [-1.45, 0.45, 26.8], [-6.28, 1.13, 26.25], [-3.35, -0.76, 26.16], [-7.86, -8.8, 25.82], [-5.17, -9.99, 25.44], [-8.39, -6.62, 25.34], [-3.75, -7.52, 36.76], [-5.49, -5.18, 36.66], [-6.97, -2.98, 36.69], [-3.16, -3.48, 36.61], [-4.87, -1.33, 36.24], [-3.47, -5.54, 35.4], [-7.51, -4.6, 34.64], [-5.28, -7.03, 34.62], [-4.92, -3.69, 34.44], [-7.17, -1.35, 34.44], [-4.83, -1.34, 33.82], [-3.4, -5.51, 32.86], [-6.16, -5.48, 32.46], [-8.87, -5.47, 32.46], [-3.3, -2.68, 32.39], [-6.04, -2.62, 32.12], [-4.59, -6.8, 31.07], [-7.73, -4.06, 30.55], [-4.47, -4.46, 30.49], [-4.13, -1.15, 30.17], [-7.31, -0.69, 30.15], [-5.97, -2.65, 29.63], [-4.72, -6.84, 28.64], [-6.18, -4.6, 28.27], [-8.01, -2.56, 28.4], [-3.87, -3.12, 28.25], [-5.62, -0.95, 27.88], [-4.24, -5.17, 26.83], [-8.97, -4.46, 26.05], [-6.22, -6.14, 26.01], [-5.07, -3.19, 25.77], [-2.3, -4.42, 25.79], [-5.59, -0.93, 25.49], [-6.51, 0.85, 36.76], [-8.25, 3.19, 36.66], [-15.25, -5.77, 36.69], [-11.45, -6.27, 36.61], [-13.15, -4.12, 36.24], [-6.23, 2.83, 35.4], [-10.28, 3.77, 34.64], [-8.04, 1.34, 34.62], [-13.21, -6.48, 34.44], [-15.46, -4.14, 34.44], [-13.11, -4.13, 33.82], [-6.16, 2.86, 32.86], [-8.92, 2.89, 32.46], [-11.63, 2.9, 32.46], [-11.59, -5.47, 32.39], [-14.33, -5.41, 32.12], [-7.35, 1.57, 31.07], [-10.56, 4.43, 30.48], [-12.73, -7.2, 30.42], [-12.34, -4.06, 30.23], [-4.73, -9.17, 30.24], [-14.26, -5.41, 29.68], [-7.42, 1.55, 28.65], [-9.0, 3.71, 28.33], [-15.81, -5.12, 27.87], [-12.52, -5.65, 27.88], [-13.88, -3.29, 28.33], [-7.03, 3.23, 26.8], [-11.6, 3.91, 26.05], [-9.01, 2.16, 26.07], [-13.69, -6.27, 25.58], [-10.58, -7.24, 25.77], [-14.06, -4.09, 26.2], [-9.27, -4.73, 36.76], [-11.02, -2.39, 36.66], [-12.49, -0.19, 36.69], [-8.68, -0.69, 36.61], [-10.39, 1.46, 36.24], [-9.0, -2.75, 35.4], [-13.04, -1.81, 34.64], [-10.8, -4.24, 34.62], [-10.45, -0.9, 34.44], [-12.7, 1.44, 34.44], [-10.35, 1.45, 33.82], [-8.93, -2.72, 32.86], [-11.68, -2.69, 32.46], [-14.39, -2.68, 32.46], [-8.82, 0.11, 32.39], [-11.57, 0.17, 32.12], [-10.12, -4.01, 31.07], [-13.26, -1.32, 30.51], [-9.96, -1.63, 30.55], [-9.72, 1.7, 30.21], [-1.8, -3.47, 30.12], [-11.48, 0.15, 29.63], [-10.17, -4.16, 28.55], [-11.57, -1.86, 28.41], [-13.5, 0.19, 28.36], [-9.39, -0.31, 28.28], [-11.19, 1.82, 27.82], [-9.76, -2.36, 26.84], [-14.62, -1.81, 26.12], [-11.85, -3.36, 26.16], [-10.71, -0.48, 25.91], [-7.76, -1.7, 25.74], [-11.16, 1.67, 25.3]], "largest_force_eV_per_A": 0.05}, "run_times": ["structure search with the learned potential PET-MAD and D3 (252 atoms): 590 s on 16 vCPUs (AMD EPYC).", "r²SCAN+rVV10 potentials and edges of a bulk crystal in our DFT code (6 atoms): 4 s on 16 vCPUs (AMD EPYC).", "HSE06 band edges of a bulk crystal in our DFT code (6 atoms): 7 s on 16 vCPUs (AMD EPYC).", "r²SCAN+rVV10 relaxation of a slab in our DFT code, 5 runs (120 to 252 atoms): 58 to 851 s each on 16 vCPUs (Intel Xeon).", "r²SCAN+rVV10 single point of a slab in our DFT code, 2 runs (252 atoms): 464 to 469 s each on 60 vCPUs (AMD EPYC, Intel Xeon).", "r²SCAN+rVV10 single point of a slab in our DFT code, 3 runs (120 to 132 atoms): 115 to 431 s each on 16 vCPUs (Intel Xeon)."]}